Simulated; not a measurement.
{"material": "amorphous Al₇₀Si₂₀Sc₁₀ oxide", "family": "silicate, aluminate and oxynitride glasses", "design": {"Al": 70, "Mg": 0, "Sr": 0, "La": 0, "Y": 0, "Sc": 10, "Ta": 0, "Ti": 0, "nitrogen": 0}, "nominal_atomic_percent": {"Al": 26.92, "Si": 7.69, "Sc": 3.85, "O": 61.54}, "method": "One small cell of this glass, which a learned potential quenched from the melt. r²SCAN in the DFT code relaxed the atoms without spin, in a cell whose volume the potential had set, and HSE06 was run on the result. A gap lies between a cell's highest filled and lowest empty levels at Γ, so tail and defect states count. The formation energy is from the elements' crystals and O₂ and N₂ molecules, with no correction. The quench is many orders of magnitude faster than any real melt's, and the glass has no hydrogen or pores, so a deposited film may be denser or lighter. This composition may crystallise or unmix when it is really melted.", "check_against_measurements": "None of these values has been checked against measurements.", "atoms_in_the_cell": {"Al": 21, "O": 48, "Sc": 3, "Si": 6}, "shows_crystalline_order": false, "formation_energy_ev_per_atom": -3.123, "r2scan_gap_ev": 4.075, "hse06_gap_ev": 5.245, "relaxation": {"converged": true, "steps": 6, "energy_change_ev": -0.07, "largest_force_left_ev_per_angstrom": 0.032}, "structure_from_the_learned_potential": {"cubic_cell_side_angstrom": 9.822, "positions_angstrom": {"Al": [[4.894, 8.905, 8.703], [0.807, 7.636, 9.1], [1.327, 2.677, 8.277], [0.731, 7.294, 4.532], [7.778, 9.018, 8.438], [7.837, 4.034, 2.378], [3.761, 2.017, 0.176], [0.914, 0.179, 7.372], [3.116, 7.46, 0.997], [2.865, 7.765, 6.653], [6.947, 3.627, 5.447], [6.761, 5.565, 7.388], [8.077, 0.744, 5.585], [5.891, 8.447, 6.123], [5.118, 6.946, 3.269], [9.675, 4.839, 8.767], [5.872, 4.063, 0.083], [5.937, 1.604, 7.721], [3.627, 4.458, 2.195], [4.088, 4.991, 5.458], [8.236, 2.206, 9.681]], "O": [[6.477, 9.731, 7.369], [4.503, 2.086, 6.881], [7.717, 9.65, 2.341], [8.127, 2.363, 1.671], [3.315, 6.067, 6.689], [2.062, 3.819, 2.534], [6.824, 7.229, 6.928], [4.773, 0.843, 9.128], [9.69, 3.152, 9.311], [6.821, 4.928, 1.252], [1.83, 1.63, 6.794], [0.331, 6.37, 5.954], [1.181, 5.94, 9.15], [1.438, 6.253, 3.328], [0.335, 4.122, 4.544], [9.133, 0.018, 6.783], [8.936, 7.871, 9.239], [8.162, 4.669, 6.241], [3.033, 3.635, 5.457], [6.679, 2.78, 8.985], [0.332, 0.739, 1.846], [7.076, 9.194, 4.861], [2.098, 8.288, 5.094], [4.885, 7.886, 4.722], [9.368, 4.829, 2.157], [3.688, 7.66, 9.199], [2.816, 3.244, 9.012], [4.605, 3.307, 1.125], [1.183, 0.873, 9.055], [3.405, 1.121, 4.671], [5.707, 4.712, 6.106], [6.804, 7.28, 2.796], [1.566, 8.473, 0.73], [8.043, 5.442, 8.74], [4.287, 8.736, 6.987], [6.984, 3.68, 3.777], [0.65, 4.118, 7.255], [4.035, 8.04, 2.335], [2.854, 0.944, 1.235], [4.378, 5.356, 3.63], [9.195, 8.061, 3.82], [3.42, 5.731, 1.007], [7.116, 2.078, 6.262], [6.378, 8.227, 9.464], [5.393, 5.215, 8.684], [8.269, 0.607, 9.266], [1.535, 8.393, 7.678], [8.867, 1.338, 4.123]], "Sc": [[3.469, 9.189, 3.959], [7.441, 6.794, 0.434], [3.333, 5.403, 8.742]], "Si": [[0.875, 4.742, 3.096], [3.238, 2.123, 5.921], [7.702, 8.485, 3.482], [1.451, 0.335, 0.787], [8.739, 1.082, 2.554], [9.77, 4.821, 5.938]]}}, "structure_relaxed_by_dft": {"cubic_cell_side_angstrom": 9.822, "positions_angstrom": {"Al": [[4.911, 8.912, 8.686], [0.808, 7.626, 9.085], [1.326, 2.672, 8.281], [0.715, 7.289, 4.54], [7.783, 9.02, 8.447], [7.848, 4.039, 2.391], [3.763, 2.016, 0.185], [0.929, 0.173, 7.34], [3.137, 7.461, 0.981], [2.873, 7.775, 6.631], [6.952, 3.62, 5.448], [6.77, 5.568, 7.371], [8.084, 0.738, 5.582], [5.877, 8.464, 6.118], [5.096, 6.963, 3.28], [9.665, 4.841, 8.762], [5.886, 4.07, 0.092], [5.947, 1.604, 7.733], [3.623, 4.456, 2.196], [4.095, 4.996, 5.449], [8.234, 2.205, 9.694]], "O": [[6.46, 9.712, 7.405], [4.519, 2.116, 6.899], [7.7, 9.633, 2.338], [8.138, 2.363, 1.681], [3.327, 6.079, 6.683], [2.063, 3.812, 2.536], [6.793, 7.222, 6.9], [4.787, 0.846, 9.147], [9.682, 3.154, 9.311], [6.843, 4.942, 1.248], [1.84, 1.634, 6.787], [0.313, 6.368, 5.957], [1.177, 5.938, 9.15], [1.448, 6.233, 3.364], [0.299, 4.118, 4.533], [9.136, 0.001, 6.781], [8.942, 7.88, 9.252], [8.165, 4.65, 6.263], [3.041, 3.636, 5.437], [6.692, 2.794, 8.99], [0.314, 0.698, 1.833], [7.068, 9.201, 4.865], [2.066, 8.327, 5.091], [4.843, 7.912, 4.725], [9.378, 4.834, 2.154], [3.716, 7.641, 9.183], [2.818, 3.24, 9.012], [4.61, 3.314, 1.125], [1.173, 0.869, 9.035], [3.462, 1.118, 4.691], [5.705, 4.697, 6.104], [6.782, 7.28, 2.823], [1.585, 8.469, 0.704], [8.04, 5.471, 8.744], [4.274, 8.769, 6.98], [6.988, 3.691, 3.781], [0.661, 4.121, 7.256], [4.012, 8.044, 2.341], [2.833, 0.948, 1.236], [4.375, 5.365, 3.624], [9.175, 8.032, 3.804], [3.418, 5.731, 1.003], [7.122, 2.064, 6.266], [6.389, 8.195, 9.472], [5.384, 5.203, 8.681], [8.25, 0.606, 9.289], [1.545, 8.39, 7.673], [8.872, 1.32, 4.115]], "Sc": [[3.441, 9.21, 3.95], [7.468, 6.805, 0.456], [3.368, 5.418, 8.73]], "Si": [[0.876, 4.734, 3.104], [3.263, 2.13, 5.927], [7.688, 8.482, 3.491], [1.439, 0.329, 0.761], [8.723, 1.063, 2.546], [9.768, 4.814, 5.937]]}}, "run_times": ["a learned potential's quench at 7 K/ps in LAMMPS, 4 melts to a run, 4 runs (398 to 400 atoms): 3,684 to 3,747 s each on 4 vCPUs (AMD EPYC).", "a learned potential's quench of 6 small cells in LAMMPS (78 atoms): 180 s on 4 vCPUs (AMD EPYC).", "r²SCAN relaxation, 6 runs (78 atoms): 26 to 85 s each on 16 vCPUs (Intel Xeon).", "r²SCAN single point, 6 runs (78 atoms): 11 to 19 s each on 16 vCPUs (Intel Xeon).", "HSE06 single point, 6 runs (78 atoms): 15 to 27 s each on 16 vCPUs (AMD EPYC, Intel Xeon)."]}